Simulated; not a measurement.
{"property": "segregation of a dopant, solute or vacancy to a planar fault", "host": "SiC", "host_structure": "4H", "fault": "single Shockley stacking fault (3,1) on (0 0 0 1)", "guest": "interstitial Li, at a charge of +1", "series": ["Interstitials at the single Shockley stacking fault (3,1) on (0 0 0 1) in 4H-SiC"], "definition": "A segregation energy is that of the cell with the guest at a site, less that with it at the reference, 12.3 Å from the fault's middle. A negative one means that the fault binds the guest. The fault's numbers are Zhdanov's, counted towards the Si face. The cell has a uniform background of opposite charge, and no free carriers. The record is for this charge alone, which needn't be the stable one. The fault is polar: in r²SCAN an electron's potential energy steps by −0.002 eV across it, as the height rises towards the cation face. So a positive guest lies 0.002 eV higher anywhere above the fault, until free carriers screen the step. Its energies are shifted to count from the crystal on the other side, with the repeated cell's own field taken out. Every method takes r²SCAN's step, so they agree more than they otherwise would.", "method": "r²SCAN, with plane waves and PAW, in a fixed periodic cell of 288 sites, in which the faults lie 30 Å apart and the guest 10.7 Å from its images. The learned potential PET-MAD, which knows no charge, relaxed 35 starts, in the empty spheres and bonds near the fault and far from it. r²SCAN relaxed every atom from 8 starts, among them the potential's lowest forms, shaken and without symmetry. The plane waves faded out smoothly about a cutoff of 390 eV, with Gaussian smearing of 0.01 eV, and energies are taken to zero width. The k-mesh was 2×2×1, shifted off Γ. The DFT code's search for lower electronic states ran on each final structure, and included magnetic ones. HSE06 and PBEsol repeated the main sites as single points on r²SCAN's structures, at 390 and 390 eV. The structures were scaled by 1.000 for PBEsol, which brings the pure host to that functional's own volume. There is no spin–orbit coupling, and no vibration or temperature. Neighbours are listed out to 2.30 Å, or to 1.22 times the nearest one's distance if that is more.", "known_errors": "No segregation energy has been checked against a measurement. Wider or longer cells moved ten guests' energies by 0.003 eV (3%) on average, and at most by 0.019. A search with about three times the starts, and harder shakes, changed one of 32 cases drawn at random by over 0.01 eV: an interstitial H, by 0.08. None of those guests had a lone pair.", "segregation_energy_on_the_lowest_site_found_near_the_fault's_middle_eV": {"r2SCAN": 0.011, "HSE06": 0.01, "PBEsol": 0.009}, "agreement": "A method is within 0.01 of zero, so the sign is unsure. They span 0.002, or 20% of their mean size.", "sites": [{"height_ang": 0.3, "segregation_energy_eV": {"r2SCAN": 0.057}, "r2SCAN": {"neighbours_ang": "4 C at 1.889, 6 Si at 2.265", "bader_charge_e": 0.81, "gap_on_a_mesh_that_misses_the_band_edges_eV": 2.28}}, {"height_ang": -0.31, "segregation_energy_eV": {"r2SCAN": 1.47}, "r2SCAN": {"neighbours_ang": "4 Si at 2.037, 3 C at 2.157, 3 C at 2.165", "bader_charge_e": 0.81, "gap_on_a_mesh_that_misses_the_band_edges_eV": 2.26}}, {"height_ang": -2.21, "segregation_energy_eV": {"r2SCAN": 0.011, "HSE06": 0.01, "PBEsol": 0.009}, "r2SCAN": {"neighbours_ang": "4 C at 1.888, 6 Si at 2.263", "bader_charge_e": 0.81, "gap_on_a_mesh_that_misses_the_band_edges_eV": 2.29}}, {"height_ang": -12.28, "role": "the reference", "stands_at_eV": 0.0, "r2SCAN": {"neighbours_ang": "4 C at 1.888, 6 Si at 2.265", "bader_charge_e": 0.81, "gap_on_a_mesh_that_misses_the_band_edges_eV": 2.63}}, {"height_ang": 12.29, "segregation_energy_eV": {"r2SCAN": 1.408}, "r2SCAN": {"neighbours_ang": "4 Si at 2.038, 3 C at 2.156, 3 C at 2.163", "bader_charge_e": 0.81, "gap_on_a_mesh_that_misses_the_band_edges_eV": 2.68}}, {"height_ang": -14.95, "segregation_energy_eV": {"r2SCAN": 0.217}, "r2SCAN": {"neighbours_ang": "3 C at 1.941, 3 Si at 2.201, 3 Si at 2.337", "bader_charge_e": 0.83, "gap_on_a_mesh_that_misses_the_band_edges_eV": 2.7}}], "clean_fault_r2SCAN": {"energy_mJ_per_m2": 15.1, "expansion_along_the_normal_ang": 0.001, "volume_for_each_site_ang3": 10.33}, "perfect_crystal_r2SCAN": {"space_group": "P6_3mc (186)", "unstrained_cell_to_which_the_indices_refer": {"a_ang": 3.078, "b_ang": 3.078, "c_ang": 10.076, "alpha": 90.0, "beta": 90.0, "gamma": 120.0}, "bulk_modulus_at_fixed_shape_and_sites_GPa": 227, "unstrained_gap_eV": 2.61}, "structures_r2SCAN": {"about": "The atoms are those nearest the guest, in Å from it, with z along the fault's normal.", "cell_ang": [[9.233, -5.331, 0.0], [0.0, 10.661, 0.0], [-1.539, -0.888, 30.231]], "at_a_height_of_-2.21_ang": ["Li 0.000 0.000 0.000", "C 1.541 0.890 0.631", "C 0.000 -1.780 0.631", "C -1.541 0.890 0.631", "C 0.000 0.000 -1.889", "Si -1.598 -0.923 1.310", "Si 1.598 -0.923 1.310", "Si 0.000 1.845 1.310", "Si 1.597 0.922 -1.313", "Si 0.000 -1.844 -1.313", "Si -1.597 0.922 -1.313"], "at_the_reference": ["Li 0.000 0.000 0.000", "C 1.542 0.890 0.629", "C 0.000 -1.780 0.630", "C -1.541 0.890 0.630", "C 0.000 0.000 -1.890", "Si 0.000 -1.844 -1.314", "Si -1.597 0.922 -1.314", "Si 1.597 0.922 -1.314", "Si -1.597 -0.922 1.315", "Si 1.598 -0.922 1.314", "Si 0.000 1.845 1.314"]}, "run_times": ["r²SCAN relaxation of the perfect crystal, in the DFT code (8 atoms): 12 s on 8 vCPUs (AMD EPYC).", "r²SCAN relaxation of a fault, with single points of it and of the perfect crystal, in the DFT code, 2 runs (24 to 40 atoms): 37 to 89 s each on 16 vCPUs (AMD EPYC).", "a search of a guest's sites and forms on the learned potential PET-MAD (288 atoms): 216 s on 16 vCPUs (Intel Xeon).", "r²SCAN runs of the wide cell without a guest, in the DFT code, 2 runs (288 atoms): 16 to 57 s each on 16 vCPUs (AMD EPYC).", "r²SCAN relaxation and single point of a guest at one site, in the DFT code, 8 runs (289 atoms): 217 to 288 s each on 16 vCPUs (AMD EPYC).", "HSE06 single points on r²SCAN's structures, in the DFT code (289 atoms): 31 s on one H100.", "PBEsol search for the perfect crystal's volume, in the DFT code (8 atoms): 4 s on 8 vCPUs (AMD EPYC).", "PBEsol single points on r²SCAN's structures, in the DFT code, 2 runs (289 atoms): 116 to 120 s each on 16 vCPUs (AMD EPYC)."]}